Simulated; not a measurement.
{"formula": "CaAtBr", "space_group": "C2/m", "property": "orbital make-up of the electronic states", "method": {"name": "r²SCAN+rVV10, with Löwdin's projections of the states", "program": "our DFT code", "known_error": "In our tests on 61 crystals, our DFT code and VASP agreed within 0.05 eV on a centre and 1 point on a share nine times in ten, but another choice of orbitals often changes a share by 10 to 60% of itself, and typically moves a centre by 0.1 eV, or by 0.3 for an early metal's d and 0.7 for a metal's p."}, "notes": ["Our DFT code projects the states on free atoms' orbitals, made orthogonal by Löwdin's method, and our own script averages over energy, so counts and shares are approximate.", "A shell's centre is the mean energy of the middle 80% of its filled states, over all its element's atoms, and its marks are the means around their 10% and 90% points. Its count includes its share of the bonds, so a formally empty shell has one too.", "Energies are from the valence-band top, and states are counted down to −17 eV. A shell may have gaps between its marks, so its centre is a mean and needn't be a level. Weight in a distant band can pull a mark far out, and the centre too.", "The shares of the highest filled and the lowest empty state are means over any states that are degenerate with them. Those within 0.3 eV can differ, since a flatter band nearby can outweigh that state.", "The rest of the states lies in shells that aren't named, such as most elements' outer s, or in no orbital, as between the atoms. Most metals' empty p shells aren't projected on, so their neighbours' counts and shares take in part of that weight.", "The empty d shell of Ca is projected on for the shares, and not for the counts.", "The d shell of Ca is wide enough to take in part of the neighbours' states, so its weight in the filled states can be too high.", "These states are calculated without spin–orbit coupling, which would split At 6p and Br 4p.", "The remaining notes are on the crystal's structure and ground state.", "Nearly all the compounds of At from which the hull is built are copies of like elements' compounds, so a missing competing phase is likelier than usual.", "Spin–orbit coupling, left out unless a result names it, is strong in At. In our r²SCAN tests it raised four astatides' formation energies by 0.2 eV per At atom, lowered KAtF₄'s by as much, and narrowed the astatides' gaps by up to 0.9 eV.", "The gap in r²SCAN+rVV10 is typically 20 to 30% too narrow, by our tests.", "With spin–orbit coupling a gap in r²SCAN+rVV10 is usually too narrow, so it needn't be nearer the real one than the gap without."], "structure": {"cell": {"a": 15.045, "b": 4.413, "c": 7.531, "beta": 114.28}, "sites": [["Ca", "4i", 0.2497, 0, 0.2583], ["At", "4i", 0.1089, 0, 0.8018], ["Br", "4i", 0.3589, 0, 0.677]], "relaxed_in": "r²SCAN+rVV10", "starting_structure": "a guess, made by putting other elements into another crystal's structure, with its cell estimated from like compounds, by learned potentials and a fit to DFT's volumes"}, "values": {"filled_shells": {"At 6p": {"electrons_per_atom": 5.6, "centre_eV": -0.96, "lower_mark_eV": -2.1, "upper_mark_eV": -0.4}, "Br 4p": {"electrons_per_atom": 5.7, "centre_eV": -2.32, "lower_mark_eV": -3.0, "upper_mark_eV": -1.3}}, "shares_within_0.3_eV_of_the_valence_band_top_percent": {"At 6p": 88, "Br 4p": 6, "Ca 3d": 5, "the rest": 1}, "shares_within_0.3_eV_of_the_conduction_band_bottom_percent": {"Ca 3d": 83, "Br 4p": 3, "At 6p": 2, "the rest": 12}, "shares_of_the_highest_filled_state_percent": {"At 6p": 89, "Br 4p": 7, "Ca 3d": 4, "the rest": 1}, "shares_of_the_lowest_empty_state_percent": {"Ca 3d": 84, "Br 4p": 3, "the rest": 13}}, "ground_state": {"method": "r²SCAN+rVV10", "program": "our DFT code", "energy_above_hull_meV_per_atom": 7, "magnetic_order": "none"}, "run_times": {"this_property": ["Our DFT code, r²SCAN+rVV10 single point with density of states, 2 runs (6 atoms, 144 k-points, 1,352-point k-mesh for the density of states): 13 s each on 16 vCPUs (AMD EPYC).", "Of these, the runs added for the analysis of the shells (methods run: r²SCAN+rVV10) used 3.5 vCPU-minutes.", "Of these, the runs added for the analysis of the band edges (methods run: r²SCAN+rVV10) used 3.5 vCPU-minutes.", "A calculation may also rest on runs that weren't added for it."]}}